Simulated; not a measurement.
{"formula": "Y2Ti2O7", "space_group": "P2_1", "property": "band gap", "method": {"name": "HSE06, without phonons or spin–orbit coupling, but for the values that name the coupling", "program": "dft"}, "notes": ["Coordinates of k are in the reciprocal axes of the conventional cell."], "structure": {"cell": {"a": 7.47, "b": 5.316, "c": 13.088, "beta": 98.33}, "sites": [["Y", "2a", 0.1422, 0, 0.0639], ["Y", "2a", 0.234, 0.4111, 0.4242], ["Y", "2a", 0.2849, 0.8878, 0.6322], ["Y", "2a", 0.3542, 0.4229, 0.8859], ["Ti", "2a", 0.0305, 0.4087, 0.6228], ["Ti", "2a", 0.0709, 0.9265, 0.8209], ["Ti", "2a", 0.4102, 0.4366, 0.1727], ["Ti", "2a", 0.4693, 0.9081, 0.3733], ["O", "2a", 0.0095, 0.075, 0.6793], ["O", "2a", 0.0579, 0.6796, 0.5252], ["O", "2a", 0.0737, 0.2043, 0.9072], ["O", "2a", 0.1276, 0.5949, 0.7327], ["O", "2a", 0.139, 0.7096, 0.931], ["O", "2a", 0.1722, 0.3157, 0.1852], ["O", "2a", 0.2214, 0.9871, 0.3841], ["O", "2a", 0.2727, 0.2949, 0.5914], ["O", "2a", 0.3265, 0.0185, 0.8047], ["O", "2a", 0.366, 0.737, 0.1171], ["O", "2a", 0.4129, 0.2314, 0.0537], ["O", "2a", 0.4224, 0.5728, 0.3222], ["O", "2a", 0.4557, 0.6767, 0.5271], ["O", "2a", 0.487, 0.5959, 0.7357]], "relaxed_in": "r²SCAN", "starting_structure": "a guess, made by putting other elements into another crystal's structure, and relaxing or resizing it with learned potentials"}, "values": {"band_gap_eV": 4.74, "gap_type": "direct", "valence_top_at": "Γ", "conduction_bottom_at": "Γ", "least_direct_gap_eV": 4.74, "band_gap_with_spin_orbit_eV": 4.74}, "ground_state": {"method": "r²SCAN", "program": "dft", "energy_above_hull_meV_per_atom": 0, "band_gap_eV": 3.54, "magnetic_order": "none"}, "notes_on_the_results": {"notes": ["The conduction bands are as low at the zone-boundary point k = (0, 0, 0.5), to within 0.01 eV.", "Spin–orbit coupling doesn't change the gap in r²SCAN on this structure, and so is taken not to change HSE06's."], "on_the_method": {"known_error": "In our tests on 35 oxides of early transition metals to which it gave over 4 eV, HSE06's gap was always wider than the measured one, mostly an edge of absorption, by 1.0 eV on average."}}, "run_times": {"this_property": ["HSE06 single point with band energies (44 atoms, 12 k-points, bands at 6 k-points): 47 s on 16 vCPUs (AMD EPYC).", "r²SCAN+SOC single point with band energies (44 atoms, 18 k-points, with a search for the band edges over many further k-points): 4.4 min on 16 vCPUs (AMD EPYC).", "Together these used 83 vCPU-minutes.", "Of these, the runs added for a study of the band edges with spin–orbit coupling (methods run: r²SCAN+SOC) used 71 vCPU-minutes.", "A calculation may also rest on runs that weren't added for it."]}}